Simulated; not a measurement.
{"formula": "BaMgSnS4", "space_group": "Fdd2", "property": "band gap", "method": {"name": "HSE06, without phonons or spin–orbit coupling, but for the values that name the coupling", "program": "dft", "known_error": "In our tests on 150 semiconductors to which it gave 1 to 4 eV, HSE06 missed the measured gap by 0.3 eV on average, and was up to about 1 eV too narrow in ionic ones."}, "notes": ["The change that spin–orbit coupling makes to the gap is from HSE06 made self-consistent with it."], "values": {"band_gap_eV": 3.69, "gap_type": "direct", "valence_top_at": "Γ", "conduction_bottom_at": "Γ", "least_direct_gap_eV": 3.69, "band_gap_with_spin_orbit_eV": 3.66, "least_direct_gap_with_spin_orbit_eV": 3.66}, "structure": {"cell": {"a": 21.543, "b": 21.854, "c": 12.987}, "sites": [["Ba", "8a", 0, 0, 0], ["Ba", "8a", 0, 0, 0.4971], ["Ba", "16b", 0.0012, 0.2477, 0.9984], ["Mg", "16b", 0.0739, 0.3747, 0.2841], ["Mg", "16b", 0.1113, 0.376, 0.7514], ["Sn", "16b", 0.0698, 0.125, 0.2091], ["Sn", "16b", 0.1132, 0.1247, 0.7482], ["S", "16b", 0.0296, 0.1237, 0.8676], ["S", "16b", 0.0301, 0.3757, 0.6248], ["S", "16b", 0.0457, 0.1264, 0.3876], ["S", "16b", 0.0448, 0.3744, 0.1049], ["S", "16b", 0.1234, 0.0406, 0.1301], ["S", "16b", 0.1232, 0.0417, 0.6271], ["S", "16b", 0.1236, 0.2088, 0.1283], ["S", "16b", 0.1223, 0.209, 0.6297]], "relaxed_in": "r²SCAN+rVV10", "starting_structure": "a guess, made by putting other elements into another crystal's structure, and relaxing or resizing it with learned potentials"}, "ground_state": {"method": "r²SCAN+rVV10", "program": "dft", "energy_above_hull_meV_per_atom": 15, "band_gap_eV": 3.06, "band_gap_with_spin_orbit_eV": 3.04, "magnetic_order": "none"}, "run_times": {"this_property": ["HSE06 single point with band energies (56 atoms, 4 k-points, bands at 3 k-points): 1.8 min on 32 vCPUs (Intel Xeon).", "HSE06 single point (56 atoms, 4 k-points): 60 s on 32 vCPUs (Intel Xeon).", "HSE06+SOC single point (56 atoms, 4 k-points): 7.6 min on 32 vCPUs (Intel Xeon).", "Together these used 5.6 vCPU-hours."]}}